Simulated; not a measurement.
{"series": "Diffusion of Ni along interfaces of Cu (fcc)", "what_changes": "the liner or cap", "about": "These values are gathered from the members' own records, and the series may have further members that aren't given here. A pair of members is compared in the methods that have both. The methods disagree on it if two put it in opposite orders, each by more than any stated margin, and it's otherwise too close to tell if one is within that margin. Signs are counted likewise. A percentage is null where the mean size is within the margin. Agreement between methods doesn't show that they're right.", "quantities": [{"quantity": "activation energy in the easiest direction, in eV", "methods_and_checks": [{"for": ["coincidence interface of Cu(001) with TiN(001)", "coincidence interface of Cu(111) with Al-terminated α-Al2O3(0001)", "coincidence interface of Cu(111) with C-terminated 3C-SiC(-1-1-1)", "coincidence interface of Cu(111) with N-terminated TiN(111)", "coincidence interface of Cu(111) with N-terminated WC-type TaN(0001)", "coincidence interface of Cu(111) with N-terminated wurtzite AlN(000-1)", "coincidence interface of Cu(111) with O-terminated α-quartz SiO2(0001)", "coincidence interface of Cu(111) with Ru(0001)", "coincidence interface of Cu(111) with Si-terminated 3C-SiC(111)", "coincidence interface of Cu(111) with Ta-terminated WC-type TaN(0001)", "coincidence interface of Cu(111) with Ti(0001)", "coincidence interface of Cu(111) with Ti-terminated TiN(111)", "coincidence interface of Cu(111) with bcc Ta(110)", "coincidence interface of Cu(111) with β-Si3N4(0001)"], "about": "r²SCAN forms and saddles in the DFT code, from a learned potential's search, with the other methods as single points on those structures, scaled to their own lattices. They're at 0 K, with one defect in a small periodic cell. Each activation energy counts from the lowest state in its own cell, so an interface that binds the mover can have a higher one than the crystal and still carry more. H, B, C, N and O were made to travel only as interstitials. Guests weren't tried inside the liner or cap. This sort missed its lab check, of activation energies along wires' interfaces. Differences between liners or caps were off by 0.39 eV, or 128% of their measured size. Real liners and caps are often amorphous, and ours are crystals."}, {"for": ["coincidence interface of Cu(111) with two sheets of graphene"], "about": "r²SCAN+rVV10 forms and saddles in the DFT code, from a learned potential's search, with the other methods as single points on those structures, scaled to their own lattices. They're at 0 K, with one defect in a small periodic cell. Each activation energy counts from the lowest state in its own cell, so an interface that binds the mover can have a higher one than the crystal and still carry more. H, B, C, N and O were made to travel only as interstitials. Guests weren't tried inside the liner or cap. This sort missed its lab check, of activation energies along wires' interfaces. Differences between liners or caps were off by 0.39 eV, or 128% of their measured size. Real liners and caps are often amorphous, and ours are crystals."}], "members": [{"member": "coincidence interface of Cu(001) with TiN(001)", "r²SCAN": 1.19, "PBEsol": 1.24, "RPBE": 1.16}, {"member": "coincidence interface of Cu(111) with Al-terminated α-Al2O3(0001)", "note": "In PBEsol and RPBE, no value that counts from the lowest state at the interface is given. Another form or spin state lies over 0.05 eV below r²SCAN's lowest there, in those methods. ", "r²SCAN": 1.56}, {"member": "coincidence interface of Cu(111) with C-terminated 3C-SiC(-1-1-1)", "r²SCAN": 1.44, "PBEsol": 1.82, "RPBE": 1.38}, {"member": "coincidence interface of Cu(111) with N-terminated TiN(111)", "r²SCAN": 1.08, "PBEsol": 1.37, "RPBE": 0.75}, {"member": "coincidence interface of Cu(111) with N-terminated WC-type TaN(0001)", "r²SCAN": 1.21, "PBEsol": 1.37, "RPBE": 0.79}, {"member": "coincidence interface of Cu(111) with N-terminated wurtzite AlN(000-1)", "r²SCAN": 0.97, "PBEsol": 1.05, "RPBE": 1.04}, {"member": "coincidence interface of Cu(111) with O-terminated α-quartz SiO2(0001)", "r²SCAN": 1.35, "PBEsol": 1.65, "RPBE": 1.55}, {"member": "coincidence interface of Cu(111) with Ru(0001)", "note": "This cell has three times the area of our usual one for this interface, in which a defect can join its own image, so other movers' values in that one aren't strictly comparable.", "r²SCAN": 1.73, "PBEsol": 1.83, "RPBE": 1.57}, {"member": "coincidence interface of Cu(111) with Si-terminated 3C-SiC(111)", "r²SCAN": 2.03, "PBEsol": 2.2, "RPBE": 1.84}, {"member": "coincidence interface of Cu(111) with Ta-terminated WC-type TaN(0001)", "r²SCAN": 1.43, "PBEsol": 1.52, "RPBE": 1.23}, {"member": "coincidence interface of Cu(111) with Ti(0001)", "note": "For Ni in place of Cu, with one Cu vacancy, at the interface: in its lowest form the two sides have sheared by 0.4 Å, which one defect couldn't do to a wide interface, so its energy depends on the cell's coverage. For Ni as an interstitial, or on a site beside an interstitial Cu atom, at the interface: in this narrow cell its displaced atoms can form a row that closes on its own image, which is no lone defect. Such forms were set aside, with the hops whose proposed paths pass them, though one such form lies 0.07 eV lower in r²SCAN, at the relaxations' settings. ", "r²SCAN": 1.53, "PBEsol": 1.41, "RPBE": 1.37}, {"member": "coincidence interface of Cu(111) with Ti-terminated TiN(111)", "note": "For Ni in place of Cu, with one Cu vacancy, at the interface: its highest hop along [-101] moves 6 atoms at once, by 6.9 Å in all, in a cell only 8.8 Å wide, so its barrier may depend on that width.", "r²SCAN": 1.68, "PBEsol": 1.84, "RPBE": 1.49}, {"member": "coincidence interface of Cu(111) with bcc Ta(110)", "note": "For Ni in place of Cu, with one Cu vacancy, at the interface: in this narrow cell it can travel through its periodic image, by a closed row of displaced atoms or by leaving a part of itself behind, which is no lone defect's route. Such forms, and the hops whose proposed paths do so, were set aside. ", "r²SCAN": 1.69, "PBEsol": 1.79, "RPBE": 1.52}, {"member": "coincidence interface of Cu(111) with two sheets of graphene", "note": "For Ni as an interstitial, or on a site beside an interstitial Cu atom, at the interface: in RPBE+D4, the point that the search took for its top along [-101] lies under its lowest form or another point of that route, so no barrier is given, nor any value that this route might decide. For Ni as an interstitial, or on a site beside an interstitial Cu atom, at the interface: in RPBE+D4, the program warns that its dispersion energy at its highest point along [-101] may not compare with other structures'.", "r²SCAN+rVV10": 1.15, "rev-vdW-DF2": 1.05}, {"member": "coincidence interface of Cu(111) with β-Si3N4(0001)", "r²SCAN": 2.15, "PBEsol": 2.25, "RPBE": 1.89}], "agreement": {"margin": 0.05, "all methods": {"on_each_member's_sign": {"agree": 14, "disagree": 0}, "on_each_pair's_order": {"agree": 55, "disagree": 10, "too_close_to_tell": 13}}, "PBEsol against r²SCAN": {"on_each_member's_sign": {"agree": 13, "disagree": 0}, "on_each_pair's_order": {"agree": 61, "disagree": 5, "too_close_to_tell": 12}, "mean_difference": 0.143, "mean_absolute_difference_as_percent_of_the_mean_size": 10.8, "mean_absolute_difference_in_changes_between_members_as_percent_of_their_mean_size": 34.0}, "RPBE against r²SCAN": {"on_each_member's_sign": {"agree": 13, "disagree": 0}, "on_each_pair's_order": {"agree": 62, "disagree": 6, "too_close_to_tell": 10}, "mean_difference": -0.146, "mean_absolute_difference_as_percent_of_the_mean_size": 12.5, "mean_absolute_difference_in_changes_between_members_as_percent_of_their_mean_size": 44.2}}}, {"quantity": "segregation energy of the lowest state, in eV (negative where it's bound)"}, {"quantity": "activation energy in the easiest direction less the perfect crystal's, in eV", "methods_and_checks": [{"for": ["coincidence interface of Cu(001) with TiN(001)", "coincidence interface of Cu(111) with Al-terminated α-Al2O3(0001)", "coincidence interface of Cu(111) with C-terminated 3C-SiC(-1-1-1)", "coincidence interface of Cu(111) with N-terminated TiN(111)", "coincidence interface of Cu(111) with N-terminated WC-type TaN(0001)", "coincidence interface of Cu(111) with N-terminated wurtzite AlN(000-1)", "coincidence interface of Cu(111) with O-terminated α-quartz SiO2(0001)", "coincidence interface of Cu(111) with Ru(0001)", "coincidence interface of Cu(111) with Si-terminated 3C-SiC(111)", "coincidence interface of Cu(111) with Ta-terminated WC-type TaN(0001)", "coincidence interface of Cu(111) with Ti(0001)", "coincidence interface of Cu(111) with Ti-terminated TiN(111)", "coincidence interface of Cu(111) with bcc Ta(110)", "coincidence interface of Cu(111) with β-Si3N4(0001)"], "about": "r²SCAN forms and saddles in the DFT code, from a learned potential's search, with the other methods as single points on those structures, scaled to their own lattices. They're at 0 K, with one defect in a small periodic cell. Each activation energy counts from the lowest state in its own cell, so an interface that binds the mover can have a higher one than the crystal and still carry more. H, B, C, N and O were made to travel only as interstitials. Guests weren't tried inside the liner or cap. This sort missed its lab check, of activation energies along wires' interfaces. Differences between liners or caps were off by 0.39 eV, or 128% of their measured size. Real liners and caps are often amorphous, and ours are crystals."}, {"for": ["coincidence interface of Cu(111) with two sheets of graphene"], "about": "r²SCAN+rVV10 forms and saddles in the DFT code, from a learned potential's search, with the other methods as single points on those structures, scaled to their own lattices. They're at 0 K, with one defect in a small periodic cell. Each activation energy counts from the lowest state in its own cell, so an interface that binds the mover can have a higher one than the crystal and still carry more. H, B, C, N and O were made to travel only as interstitials. Guests weren't tried inside the liner or cap. This sort missed its lab check, of activation energies along wires' interfaces. Differences between liners or caps were off by 0.39 eV, or 128% of their measured size. Real liners and caps are often amorphous, and ours are crystals."}], "members": [{"member": "coincidence interface of Cu(001) with TiN(001)", "r²SCAN": -1.09, "PBEsol": -1.14, "RPBE": -0.82}, {"member": "coincidence interface of Cu(111) with Al-terminated α-Al2O3(0001)", "note": "In PBEsol and RPBE, no value that counts from the lowest state at the interface is given. Another form or spin state lies over 0.05 eV below r²SCAN's lowest there, in those methods. ", "r²SCAN": -0.72}, {"member": "coincidence interface of Cu(111) with C-terminated 3C-SiC(-1-1-1)", "r²SCAN": -0.84, "PBEsol": -0.56, "RPBE": -0.6}, {"member": "coincidence interface of Cu(111) with N-terminated TiN(111)", "r²SCAN": -1.2, "PBEsol": -1.01, "RPBE": -1.23}, {"member": "coincidence interface of Cu(111) with N-terminated WC-type TaN(0001)", "r²SCAN": -1.07, "PBEsol": -1.01, "RPBE": -1.19}, {"member": "coincidence interface of Cu(111) with N-terminated wurtzite AlN(000-1)", "r²SCAN": -1.31, "PBEsol": -1.33, "RPBE": -0.94}, {"member": "coincidence interface of Cu(111) with O-terminated α-quartz SiO2(0001)", "r²SCAN": -0.93, "PBEsol": -0.73, "RPBE": -0.43}, {"member": "coincidence interface of Cu(111) with Ru(0001)", "note": "This cell has three times the area of our usual one for this interface, in which a defect can join its own image, so other movers' values in that one aren't strictly comparable.", "r²SCAN": -0.55, "PBEsol": -0.55, "RPBE": -0.41}, {"member": "coincidence interface of Cu(111) with Si-terminated 3C-SiC(111)", "r²SCAN": -0.25, "PBEsol": -0.18, "RPBE": -0.13}, {"member": "coincidence interface of Cu(111) with Ta-terminated WC-type TaN(0001)", "r²SCAN": -0.85, "PBEsol": -0.86, "RPBE": -0.75}, {"member": "coincidence interface of Cu(111) with Ti(0001)", "note": "For Ni in place of Cu, with one Cu vacancy, at the interface: in its lowest form the two sides have sheared by 0.4 Å, which one defect couldn't do to a wide interface, so its energy depends on the cell's coverage. For Ni as an interstitial, or on a site beside an interstitial Cu atom, at the interface: in this narrow cell its displaced atoms can form a row that closes on its own image, which is no lone defect. Such forms were set aside, with the hops whose proposed paths pass them, though one such form lies 0.07 eV lower in r²SCAN, at the relaxations' settings. ", "r²SCAN": -0.75, "PBEsol": -0.97, "RPBE": -0.61}, {"member": "coincidence interface of Cu(111) with Ti-terminated TiN(111)", "note": "For Ni in place of Cu, with one Cu vacancy, at the interface: its highest hop along [-101] moves 6 atoms at once, by 6.9 Å in all, in a cell only 8.8 Å wide, so its barrier may depend on that width.", "r²SCAN": -0.6, "PBEsol": -0.54, "RPBE": -0.49}, {"member": "coincidence interface of Cu(111) with bcc Ta(110)", "note": "For Ni in place of Cu, with one Cu vacancy, at the interface: in this narrow cell it can travel through its periodic image, by a closed row of displaced atoms or by leaving a part of itself behind, which is no lone defect's route. Such forms, and the hops whose proposed paths do so, were set aside. ", "r²SCAN": -0.59, "PBEsol": -0.59, "RPBE": -0.46}, {"member": "coincidence interface of Cu(111) with two sheets of graphene", "note": "For Ni as an interstitial, or on a site beside an interstitial Cu atom, at the interface: in RPBE+D4, the point that the search took for its top along [-101] lies under its lowest form or another point of that route, so no barrier is given, nor any value that this route might decide. For Ni as an interstitial, or on a site beside an interstitial Cu atom, at the interface: in RPBE+D4, the program warns that its dispersion energy at its highest point along [-101] may not compare with other structures'. For Ni in place of Cu, with one Cu vacancy, in the perfect crystal: in RPBE+D4, the program warns that its dispersion energy at its highest point in any direction may not compare with other structures'.", "r²SCAN+rVV10": -1.26, "rev-vdW-DF2": -1.09}, {"member": "coincidence interface of Cu(111) with β-Si3N4(0001)", "r²SCAN": -0.13, "PBEsol": -0.13, "RPBE": -0.09}], "agreement": {"margin": 0.05, "all methods": {"on_each_member's_sign": {"agree": 14, "disagree": 0}, "on_each_pair's_order": {"agree": 55, "disagree": 10, "too_close_to_tell": 13}}, "PBEsol against r²SCAN": {"on_each_member's_sign": {"agree": 13, "disagree": 0}, "on_each_pair's_order": {"agree": 61, "disagree": 5, "too_close_to_tell": 12}, "mean_difference": 0.0431, "mean_absolute_difference_as_percent_of_the_mean_size": 11.4, "mean_absolute_difference_in_changes_between_members_as_percent_of_their_mean_size": 34.0}, "RPBE against r²SCAN": {"on_each_member's_sign": {"agree": 13, "disagree": 0}, "on_each_pair's_order": {"agree": 62, "disagree": 6, "too_close_to_tell": 10}, "mean_difference": 0.155, "mean_absolute_difference_as_percent_of_the_mean_size": 22.7, "mean_absolute_difference_in_changes_between_members_as_percent_of_their_mean_size": 44.1}}}, {"quantity": "activation energy of that mover's dilute flux in the easiest direction less the perfect crystal's, in eV (with the segregation energy counted)", "methods_and_checks": [{"for": ["coincidence interface of Cu(001) with TiN(001)", "coincidence interface of Cu(111) with Al-terminated α-Al2O3(0001)", "coincidence interface of Cu(111) with C-terminated 3C-SiC(-1-1-1)", "coincidence interface of Cu(111) with N-terminated TiN(111)", "coincidence interface of Cu(111) with N-terminated WC-type TaN(0001)", "coincidence interface of Cu(111) with N-terminated wurtzite AlN(000-1)", "coincidence interface of Cu(111) with O-terminated α-quartz SiO2(0001)", "coincidence interface of Cu(111) with Ru(0001)", "coincidence interface of Cu(111) with Si-terminated 3C-SiC(111)", "coincidence interface of Cu(111) with Ta-terminated WC-type TaN(0001)", "coincidence interface of Cu(111) with Ti(0001)", "coincidence interface of Cu(111) with Ti-terminated TiN(111)", "coincidence interface of Cu(111) with bcc Ta(110)", "coincidence interface of Cu(111) with β-Si3N4(0001)"], "about": "r²SCAN forms and saddles in the DFT code, from a learned potential's search, with the other methods as single points on those structures, scaled to their own lattices. They're at 0 K, with one defect in a small periodic cell. Each activation energy counts from the lowest state in its own cell, so an interface that binds the mover can have a higher one than the crystal and still carry more. H, B, C, N and O were made to travel only as interstitials. Guests weren't tried inside the liner or cap. This sort missed its lab check, of activation energies along wires' interfaces. Differences between liners or caps were off by 0.39 eV, or 128% of their measured size. Real liners and caps are often amorphous, and ours are crystals."}, {"for": ["coincidence interface of Cu(111) with two sheets of graphene"], "about": "r²SCAN+rVV10 forms and saddles in the DFT code, from a learned potential's search, with the other methods as single points on those structures, scaled to their own lattices. They're at 0 K, with one defect in a small periodic cell. Each activation energy counts from the lowest state in its own cell, so an interface that binds the mover can have a higher one than the crystal and still carry more. H, B, C, N and O were made to travel only as interstitials. Guests weren't tried inside the liner or cap. This sort missed its lab check, of activation energies along wires' interfaces. Differences between liners or caps were off by 0.39 eV, or 128% of their measured size. Real liners and caps are often amorphous, and ours are crystals."}], "members": [{"member": "coincidence interface of Cu(001) with TiN(001)", "r²SCAN": -1.46, "PBEsol": -1.49, "RPBE": -1.16}, {"member": "coincidence interface of Cu(111) with Al-terminated α-Al2O3(0001)", "note": "In PBEsol and RPBE, no value that counts from the lowest state at the interface is given. Another form or spin state lies over 0.05 eV below r²SCAN's lowest there, in those methods. "}, {"member": "coincidence interface of Cu(111) with C-terminated 3C-SiC(-1-1-1)", "r²SCAN": -0.88, "PBEsol": -0.6, "RPBE": -0.62}, {"member": "coincidence interface of Cu(111) with N-terminated TiN(111)", "r²SCAN": -1.26, "PBEsol": -1.12, "RPBE": -1.28}, {"member": "coincidence interface of Cu(111) with N-terminated WC-type TaN(0001)", "r²SCAN": -1.22, "PBEsol": -1.17, "RPBE": -1.29}, {"member": "coincidence interface of Cu(111) with N-terminated wurtzite AlN(000-1)", "r²SCAN": -1.37, "PBEsol": -1.46, "RPBE": -0.98}, {"member": "coincidence interface of Cu(111) with O-terminated α-quartz SiO2(0001)", "r²SCAN": -0.97, "PBEsol": -0.76, "RPBE": -0.46}, {"member": "coincidence interface of Cu(111) with Ru(0001)", "note": "This cell has three times the area of our usual one for this interface, in which a defect can join its own image, so other movers' values in that one aren't strictly comparable.", "r²SCAN": -0.59, "PBEsol": -0.59, "RPBE": -0.43}, {"member": "coincidence interface of Cu(111) with Si-terminated 3C-SiC(111)", "r²SCAN": -0.42, "PBEsol": -0.35, "RPBE": -0.28}, {"member": "coincidence interface of Cu(111) with Ta-terminated WC-type TaN(0001)", "r²SCAN": -1.15, "PBEsol": -1.15, "RPBE": -1.02}, {"member": "coincidence interface of Cu(111) with Ti(0001)", "note": "For Ni in place of Cu, with one Cu vacancy, at the interface: in its lowest form the two sides have sheared by 0.4 Å, which one defect couldn't do to a wide interface, so its energy depends on the cell's coverage. For Ni as an interstitial, or on a site beside an interstitial Cu atom, at the interface: in this narrow cell its displaced atoms can form a row that closes on its own image, which is no lone defect. Such forms were set aside, with the hops whose proposed paths pass them, though one such form lies 0.07 eV lower in r²SCAN, at the relaxations' settings. ", "r²SCAN": -1.06, "PBEsol": -1.27, "RPBE": -0.9}, {"member": "coincidence interface of Cu(111) with Ti-terminated TiN(111)", "note": "For Ni in place of Cu, with one Cu vacancy, at the interface: its highest hop along [-101] moves 6 atoms at once, by 6.9 Å in all, in a cell only 8.8 Å wide, so its barrier may depend on that width.", "r²SCAN": -0.84, "PBEsol": -0.75, "RPBE": -0.69}, {"member": "coincidence interface of Cu(111) with bcc Ta(110)", "note": "For Ni in place of Cu, with one Cu vacancy, at the interface: in this narrow cell it can travel through its periodic image, by a closed row of displaced atoms or by leaving a part of itself behind, which is no lone defect's route. Such forms, and the hops whose proposed paths do so, were set aside. ", "r²SCAN": -0.88, "PBEsol": -0.86, "RPBE": -0.74}, {"member": "coincidence interface of Cu(111) with two sheets of graphene", "note": "For Ni as an interstitial, or on a site beside an interstitial Cu atom, at the interface: in RPBE+D4, the point that the search took for its top along [-101] lies under its lowest form or another point of that route, so no barrier is given, nor any value that this route might decide. For Ni as an interstitial, or on a site beside an interstitial Cu atom, at the interface: in RPBE+D4, the program warns that its dispersion energy at its highest point along [-101] may not compare with other structures'. For Ni in place of Cu, with one Cu vacancy, in the perfect crystal: in RPBE+D4, the program warns that its dispersion energy at its highest point in any direction may not compare with other structures'.", "r²SCAN+rVV10": -1.24, "rev-vdW-DF2": -1.07}, {"member": "coincidence interface of Cu(111) with β-Si3N4(0001)", "r²SCAN": -0.43, "PBEsol": -0.43, "RPBE": -0.29}]}]}